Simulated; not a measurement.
{"what": "One He atom of 25 eV hits bare monoclinic HfO₂(-111), along the normal, as an ion from a plasma would", "aimed_at": "point 1 of an evenly scattered sequence", "series": "Other records change one of the energy, the projectile, the angle, the aim and the surface.", "method": "Born–Oppenheimer dynamics on r²SCAN forces from plane-wave PAW DFT in VASP, at a cutoff of 400 eV, with the PAW files O_GW_new, Hf_sv_GW and He_GW, the Γ point, Gaussian smearing of 0.08 eV and no dipole correction. Our script moved the atoms by velocity Verlet, with a varying time step. The slab was relaxed in r²SCAN, to forces of 0.03 eV/Å, and starts at rest, with no thermal or zero-point motion. The He arrives as a neutral atom with 25 eV far from the surface, and stands for an ion that has been neutralised on its way in. The atoms at the slab's back are on weak springs, with friction and a mass of at least 16 daltons, so that they take up the shock as a deep solid would. Atoms over 4.6 Å to the side of the first contact have a weaker friction, which takes up what would have spread sideways, unless the projectile has touched them or they're off their sites. Spin-polarised states are tried as atoms come loose. They're also tried every 70 steps while a bond is broken. If a trial's state is lower, and the atom or group that gains the moment is loose, that gets the difference back as motion, having been pulled back by too high a state. Otherwise the difference is lost. Whatever comes clear of the slab is taken out of the cell, and its energy is corrected for the rest of its way by calculating it and the slab apart. The run ends 60 fs after the last atom had 1 eV or was on its way out, or at a limit of time or steps. It goes on for up to 510 fs after the hardest collision while a halogen, or a projectile heavier than He, is driven in and most of the energy is potential, since it may then rebound. If a bond has changed, an atom other than H is over 2 Å from its place, or the slab has gained or lost an atom, it's then relaxed with its back held, which is a sudden quench.", "surface": "The slab was cut from the bulk crystal, with 3 trilayers, of which the lowest is held. Its back is bare and relaxed. For this impact it was thickened by 3.2 Å of its crystal. The cell is Hf₄₈O₉₆, over 131 Å², and 12.0 Å thick. Here only 27 atoms count as its back, and the rest are free.", "known_errors": "This is one trajectory, and no yield or mean. The first collision changes smoothly with the aim and the energy, but what leaves and what damage stays can change wholly with a shift of a few tenths of an Å, as a real surface's vibrations would bring. The surface is undamaged, where one under a plasma is soon disordered. The electrons stay in their ground state, so an ion's neutralisation energy and any heating of the electrons are left out. Along the part of its path that lies no more than 1 Å outside the slab, Lindhard and Scharff's formula puts the projectile's loss to them at 5.5 eV (22% of its energy), which is only a rough guide for so slow an atom, and ignores the slab's gap, which should lessen it. The usual cells' sizes and frictions were tested with the learned potential NEP89 and a ZBL repulsion, on 780 impacts of Ar at 25 to 75 eV on 13 surfaces, against cells of about 800 to 1,500 atoms, which for the amorphous ones were wider but no deeper. The projectile's fate was the same in 97%, and the energy that it kept differed by a mean 0.4% of the impact's. Where either cell lost an atom off its top, both lost as many in about 70%. The counts of broken bonds differed by 28% of their mean. This sort of impact hasn't been checked against measurements.", "doubts": ["Some of these results are doubtful; see the notes after them."], "depths": "Depths count down from the host's top, which is the highest atom of its own elements in the slab at rest, outside any loose molecule, and are negative above that. Bonds are judged by distance.", "first_atoms_near_the_line_of_flight_in_r²SCAN": [{"atom": "O", "depth_Å": 1.17, "off_the_line_by_Å": 0.8, "bonded_to": "3 Hf", "its_shortest_bond_Å": 2.07, "Bader_charge_e": -1.32}, {"atom": "Hf", "depth_Å": 1.18, "off_the_line_by_Å": 1.59, "bonded_to": "6 O", "its_shortest_bond_Å": 2.0, "Bader_charge_e": 2.62}, {"atom": "O", "depth_Å": 3.14, "off_the_line_by_Å": 1.78, "bonded_to": "3 Hf", "its_shortest_bond_Å": 2.0, "Bader_charge_e": -1.28}, {"atom": "O", "depth_Å": 5.07, "off_the_line_by_Å": 0.73, "bonded_to": "4 Hf", "its_shortest_bond_Å": 2.14, "Bader_charge_e": -1.36}], "outcome_in_r²SCAN": "The He hasn't left by the end, when it's 2.8 Å beneath the host's top, with 0.4 eV of kinetic energy. Once relaxed it lies 3.0 Å beneath the host's top, 2.14 Å from the nearest O. Nothing leaves within 333 fs. Once relaxed, the slab's remaining atoms are within 0.2 Å of their places, and no bond between them is broken or new.", "the_trajectory_in_r²SCAN": {"fs": 333, "steps": 327, "the_projectile's_greatest_depth_Å": 3.48, "its_closest_approaches_Å": {"Hf": 1.18, "O": 1.08}, "greatest_kinetic_energy_of_one_of_the_slab's_atoms_eV": {"O": {"in_the_trajectory": 3.18, "from_a_head-on_collision_of_two_free_atoms": 16.01}, "Hf": {"in_the_trajectory": 0.79, "from_a_head-on_collision_of_two_free_atoms": 2.15}}, "where_the_energy_is_at_the_end_eV": {"the_motion_of_all_that_left": 0.0, "the_motion_of_all_that_stayed": 8.01, "potential_energy": 10.16, "taken_up_by_friction": 7.73, "lost_by_the_total's_error": -0.91}, "some_steps": {"columns": ["fs", "the projectile's depth, Å", "its kinetic energy, eV", "its nearest atom, Å", "the slab's kinetic energy, eV", "the potential energy, eV"], "rows": [[0.4, -2.07, 25.0, "O 3.09", 0.0, 0.0], [2.2, -1.42, 24.96, "O 2.70", 0.0, 0.03], [4.1, -0.77, 24.66, "O 2.10", 0.0, 0.34], [6.0, -0.12, 22.58, "O 1.52", 0.01, 2.39], [8.1, 0.51, 15.22, "O 1.11", 0.48, 9.32], [10.7, 1.07, 13.92, "O 1.27", 2.75, 8.31], [13.1, 1.54, 17.74, "Hf 1.60", 3.21, 4.0], [15.2, 2.0, 19.05, "O 1.78", 2.65, 3.26], [26.0, 3.47, 4.94, "Hf 1.18", 4.0, 16.11], [41.7, 2.21, 9.61, "O 1.32", 4.58, 10.77], [85.3, 1.85, 2.61, "O 1.54", 7.9, 14.14], [179.6, 2.78, 0.46, "O 1.86", 9.2, 12.64], [319.2, 2.96, 0.1, "O 1.82", 8.5, 9.88]]}}, "the_hardest_collision": {"about": "The step with the greatest force on the projectile, before anything had left. Its potential energy counts from the slab at rest and the projectile far away, and is a single point in each method on r²SCAN's structures.", "fs": 26.0, "depth_Å": 3.47, "nearest_atom": "Hf", "distance_Å": 1.18, "r²SCAN_force_eV_per_Å": 44.7, "the_projectile's_kinetic_energy_eV": 4.94, "potential_energy_eV": {"r²SCAN": 16.11, "r²SCAN+rVV10": 16.05, "PBEsol": 15.53, "RPBE": 16.53}, "the_methods'_spread": "1.00 eV, which is 4% of the impact's energy"}, "afterwards": {"about": "The slab was relaxed in r²SCAN to forces of 0.06 eV/Å, which can leave a few tenths of an eV of strain. The lasting energy is that of this slab over the untouched slab's and the free projectile's. The other methods' are single points on r²SCAN's structures.", "lasting_energy_eV (negative is downhill)": {"r²SCAN": 1.12, "r²SCAN+rVV10": 1.07, "PBEsol": 1.03, "RPBE": 1.31}, "methods_on_its_sign": "they agree", "the_projectile's_place": "0.84 7.49 -3.05"}, "starting_structure": {"about": "36 atoms at and beneath the first contact, relaxed in r²SCAN. All places are in Cartesian Å, with x and y from the aim, and z from the host's top. The line of flight crosses x = y = 0 at z = 2.00.", "cell": [[11.87, 0.0, 0.0], [-4.945, 11.033, 0.0], [0.0, 0.0, 26.0]], "r²SCAN_gap_on_these_k-points_eV": 4.42, "atoms": ["O 0.83 2.14 0.00", "O -2.49 -2.45 -0.44", "O 3.78 1.22 -0.44", "O -1.90 1.15 -0.56", "O 3.71 -2.53 -0.56", "Hf -0.69 3.01 -0.90", "Hf -1.35 -4.34 -0.90", "O -0.06 -2.66 -0.96", "O 0.60 4.69 -0.96", "O 0.72 -0.34 -1.17", "Hf -1.30 -0.92 -1.18", "Hf 1.92 1.33 -1.43", "Hf -4.34 -2.35 -1.43", "Hf 1.85 -2.13 -1.48", "Hf -3.76 1.55 -1.48", "O -3.33 -0.46 -1.97", "O 2.93 3.22 -1.97", "O 2.27 -4.14 -1.97", "O 3.08 -0.56 -2.18", "O -2.53 3.12 -2.18", "O 0.24 2.26 -2.50", "O -1.24 -1.28 -3.14", "O 1.46 -2.20 -3.54", "O -4.14 1.48 -3.54", "O 2.26 1.37 -3.76", "O -4.00 -2.31 -3.76", "Hf -2.99 -0.39 -4.08", "O -1.72 1.22 -4.22", "Hf 2.77 -0.61 -4.30", "Hf -2.83 3.07 -4.30", "Hf 0.22 1.81 -4.49", "O -0.90 3.64 -4.62", "O -1.56 -3.72 -4.62", "Hf -0.30 -2.14 -4.77", "O 0.70 -0.19 -5.07", "O -1.97 -1.20 -5.65"]}, "notes_on_the_results": {"doubts": ["The total energy rose by up to 0.92 eV (4% of the impact's energy)."]}, "run_times": ["r²SCAN relaxation in VASP (144 atoms): 2,528 s on 32 vCPUs (Intel Xeon).", "single points of a free atom or molecule in VASP, in several spin states (r²SCAN) (1 atoms): 33 s on 16 vCPUs (AMD EPYC).", "a leg of a r²SCAN trajectory in VASP, 4 runs (145 atoms): 3,426 to 7,276 s each on 32 vCPUs (AMD EPYC, Intel Xeon).", "single points in VASP (r²SCAN, r²SCAN+rVV10, PBEsol, RPBE), 3 runs (144 to 145 atoms): 560 to 798 s each on 32 vCPUs (AMD EPYC, Intel Xeon).", "single points of a free atom or molecule in VASP, in several spin states (r²SCAN, r²SCAN+rVV10, PBEsol, RPBE) (1 atoms): 79 s on 16 vCPUs (AMD EPYC).", "r²SCAN relaxation in VASP, after an impact (145 atoms): 1,209 s on 32 vCPUs (Intel Xeon).", "r²SCAN single point in VASP, with Bader's charges by critic2 (144 atoms): 340 s on 32 vCPUs (Intel Xeon)."]}